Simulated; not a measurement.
{"reaction": "MoF5 + AlI3 → MoF4I + AlFI2", "what": "Exchange of ligands in the gas: F on Mo changes places with I on the Al of AlI3.", "about": "One reaction of two uncharged molecules in the gas. The first is a precursor for atomic layer or chemical vapour deposition, a fragment of one or the product of its earlier exchanges, and the other a co-reactant, etchant, by-product or radical that it may meet. Such reactions run where doses overlap, and are only analogues of those on a surface. The reaction was listed by rule, so the same pair may react faster in another way, and its molecules may never have been made. Each is taken as a monomer, though some, such as BH3 and many of Al's, dimerise. Formulas show which atoms are joined, and no multiple bonds.", "method": {"program": "PySCF 2.15.1, in Gaussian basis sets with density fitting. Elements beyond Kr have scalar-relativistic core potentials, and lighter ones no relativity.", "search": "The learned potential OrbMol-v2 searched each molecule's shapes, conformers and spins. It sought the path from random guesses with the bonds half made, and by drawing the free molecules together, and followed each saddle down on both sides. Isomers of one complex are taken to interconvert freely.", "structures": "The lowest few forms of each molecule and the lowest path's saddles were relaxed in ωB97X-D3(BJ), in def2-TZVP with def2-SVP on C and H. So were that path's intermediates, and the reactants' complex and the deepest one where the potential binds them by over 34 kJ/mol, in one whole spin. That functional also gave the harmonic vibrations (by finite differences), the dipoles, the Mayer bond orders and the Hirshfeld charges, whose free atoms are spherical, spin-restricted Hartree–Fock ones.", "energies": "Single points on those structures in def2-TZVPD, with no counterpoise correction. ωB97M-V is the main method, and each molecule has the spin that is lowest in it. Open shells are unrestricted, and so is a singlet saddle, pair's complex or molecule with a partly filled d shell, where ωB97X-D3(BJ) finds that lower. Those states were tested for stability only in that functional, from which the others start. The d⁰ molecules of Cr, Ru and Os were tested too, unless a doubt says otherwise, but are taken as open shells only where all four functionals prefer that by 8 kJ/mol or more, since exact exchange favours it. Other singlet molecules are restricted and untested. r²SCAN has no exact exchange, and usually puts barriers too low. Spin–orbit coupling is left out, but for the levels of free O, OH and halogen atoms, which are from separate first-order PBE0 runs in our DFT code.", "CCSD(T)": "On restricted Hartree–Fock orbitals with a frozen core, in def2-TZVPP, plus MP2's change on going to def2-QZVPP. It isn't extrapolated to a complete basis. Transition metals' outer s and p shells, and the d shells of Ga to Br and In to I, are correlated in these valence bases with no counterpoise correction, which overbinds their saddles and complexes (by up to 26 kJ/mol, or 39%, in a few tests in MP2).", "thermal_terms": "Ideal gases at 1 bar, of rigid rotors with unscaled harmonic vibrations, each in one conformer. The entropy of modes under about 100 cm⁻¹ is damped by Grimme's formula. All the methods share these terms.", "rates": "Transition-state theory from the free reactants over each saddle, with Eckart's tunnelling. That is in series with their meeting, as hard spheres 5 Å across, and with the products' parting, by detailed balance with such a meeting (or for a single product, with its falling apart at kT/h). They're forward rates, in the limit of high pressure, with any complex in a steady state. An error of 10 kJ/mol changes one eightfold at 300 °C. The shared entropies' error can be tenfold too, and isn't in the spread."}, "known_errors": ["Against measurements on small molecules, ωB97M-V missed three of our five marks. Its reaction enthalpies are off by 7 kJ/mol on average (8%) in 27 cases with no transition metal, which passed, and by 20 (24%) in 14 with one, which missed. Its 16 rates of abstraction are off threefold on average, which passed. Its 12 other rates are off twentyfold, and their changes between like cases by 106%, which missed. The worst are its only two of transition metals: Ti(NMe2)4 with NH3 is ten million times too slow, for no known reason, and Fe(CO)4 with H2, which changes spin, 20,000 times too fast. Its 20 activation energies are off by 7 kJ/mol (42%), which missed. In that order CCSD(T), which lacks that Ti case, is off by 6%, 16%, elevenfold, eightfold and 21%. Four more cases have no calculated rate. Nearly all the rates are of silanes and germanes, and none is of Mo, W, Ru, Rh or Ir, nor of an exchange between centres, a silylation, an addition to an oxo or a transfer of O.", "In 47 random cases with a rate, most of them small, a separate search from other random starts gave one over ten times higher in 1 (2%), by 300,000 times, and over ten times lower in 2.", "DFT refines only the potential's lowest saddle for a stage, unless that fails. "], "molecules": {"MoF5": {"spin": "doublet", "reacting_bonds": ["Mo–F 1.81 Å, order 0.96"], "charges_e": ["Mo +1.08"], "dipole_D": 0.73, "symmetry_number": 2}, "AlI3": {"spin": "singlet", "reacting_bonds": ["Al–I 2.43 Å, order 1.29"], "charges_e": ["Al +0.35"], "dipole_D": 0.01, "symmetry_number": 6}, "MoF4I": {"spin": "doublet", "reacting_bonds": ["Mo–I 2.54 Å, order 1.31"], "charges_e": ["Mo +0.90"], "dipole_D": 1.17, "symmetry_number": 2}, "AlFI2": {"spin": "singlet", "reacting_bonds": ["Al–F 1.64 Å, order 1.14"], "charges_e": ["Al +0.50"], "dipole_D": 0.93, "symmetry_number": 2}}, "reaction_enthalpy_at_298_K_kJ_mol": {"ωB97M-V": -37.1, "PW6B95-D3(BJ)": -44.7, "PBE0-D3(BJ)": -37.4, "r²SCAN-D4": -42.8, "CCSD(T)": -52.7, "range": "15.6 kJ/mol, 36% of their mean size", "signs": "agree"}, "of_which_zero_point_kJ_mol": 1.2, "reaction_entropy_at_298_K_J_mol_K": 5.3, "ωB97M-V_reaction_free_energy_at_1_bar_kJ_mol": {"100 °C": -39.6, "200 °C": -40.9, "300 °C": -42.4, "400 °C": -44.0}, "paths": [{"whole_spin": "doublet", "tries": 64, "path": "The lowest found. A lower one may exist.", "stages": [{"no_barrier": "On the potential the free reactants can fall together into an intermediate with both the old and the new bonds with no barrier. ωB97X-D3(BJ) single points at 24 places on that approach, from +5 to -178 kJ/mol over those molecules in their lowest spins, show none over 4 kJ/mol, though one between two of them wouldn't show, and that functional and basis tend to bind more than ωB97M-V does."}, {"no_saddle_in_DFT": "On the potential the free products can fall together into an intermediate with both the old and the new bonds with no barrier. ωB97X-D3(BJ) single points at 21 places on that approach, from +31 to -128 kJ/mol over those molecules in their lowest spins, rise by 4 kJ/mol, so there may be a barrier of up to about that, but a search from their top found no saddle of this reaction."}], "lowest_complexes_found": [{"what": "the products' complex", "enthalpy_over_the_free_reactants_at_298_K_kJ_mol": {"ωB97M-V": -176.7, "PW6B95-D3(BJ)": -193.3, "PBE0-D3(BJ)": -178.8, "r²SCAN-D4": -187.7, "range": "16.6 kJ/mol, 9% of their mean size", "signs": "agree"}, "entropy_at_298_K_J_mol_K": -176.9, "parting": ["Mo–F 4.30 Å, order 0.00", "Al–I 5.08 Å, order 0.00"], "forming": ["Mo–I 2.56 Å, order 1.33", "Al–F 1.65 Å, order 1.14"], "other_bonds_between_the_two": ["Mo–I 2.84 Å, order 0.71", "F–Al 1.77 Å, order 0.65"], "charge_on_the_first_reactants_atoms_e": -0.25, "spin_on_them": 0.89}, {"what": "an intermediate with both the old and the new bonds", "enthalpy_over_the_free_reactants_at_298_K_kJ_mol": {"ωB97M-V": -138.6, "PW6B95-D3(BJ)": -141.6, "PBE0-D3(BJ)": -134.3, "r²SCAN-D4": -138.2, "range": "7.3 kJ/mol, 5% of their mean size", "signs": "agree"}, "entropy_at_298_K_J_mol_K": -182.9, "parting": ["Mo–F 2.10 Å, order 0.34", "Al–I 2.62 Å, order 0.62"], "forming": ["Mo–I 2.78 Å, order 0.83", "Al–F 1.78 Å, order 0.65"], "charge_on_the_first_reactants_atoms_e": -0.01, "spin_on_them": 0.97}]}], "rates": {"no_saddle": "The methods enter only by the reaction's free energy, so their agreement says nothing of the rate's error.", "°C": [100, 200, 300, 400], "log10_rate_constant_cm3_per_molecule_and_s": {"hard spheres": [-9.7, -9.7, -9.6, -9.6]}, "ωB97M-V_log10_chance_per_collision": [0.0, 0.0, 0.0, 0.0], "ωB97M-V_limited_at_300_°C_by": "the reactants' meeting, so this is only a ceiling, and the need to line up can make the real rate far lower"}, "doubts": ["Some of these results are doubtful; see the notes after them."], "notes_on_the_results": {"doubts": ["A stage of the doublet path has no saddle in DFT, and its rate takes that stage to be no bottleneck.", "At 100 °C and 1 bar a complex's free energy in ωB97M-V is 71 kJ/mol under both the free reactants' and the products'. So once collisions have cooled it the pair can be held there, and the products may come far more slowly than this rate, which counts only free reactants."]}, "run_times": ["search over shapes, conformers and spins, with the learned potential OrbMol-v2, 4 runs (4 to 6 atoms): 13 to 21 s each on 4 vCPUs (AMD EPYC, Intel Xeon).", "ωB97X-D3(BJ) relaxations and vibrations, and single points in four functionals, in PySCF, 2 runs (6 atoms): 1,001 to 1,818 s each on 16 vCPUs (AMD EPYC).", "ωB97X-D3(BJ) relaxations and vibrations, and single points in four functionals, in PySCF, 2 runs (4 atoms): 112 to 127 s each on 8 vCPUs (AMD EPYC).", "search for a reaction's path, with the learned potential OrbMol-v2 (10 atoms): 155 s on 16 vCPUs (AMD EPYC).", "ωB97X-D3(BJ) single points along a path, in PySCF (10 atoms): 5,521 s on 16 vCPUs (AMD EPYC).", "ωB97X-D3(BJ) single points along a path, and a saddle search from its top, in PySCF (10 atoms): 25,966 s on 16 vCPUs (AMD EPYC).", "ωB97X-D3(BJ) relaxation of a complex, its vibrations, and single points in four functionals, in PySCF, 2 runs (10 atoms): 2,898 to 3,297 s each on 16 vCPUs (AMD EPYC).", "CCSD(T) in a triple-zeta basis, and MP2 in that and a quadruple-zeta one, in PySCF, 2 runs (6 atoms): 2,412 to 4,456 s each on 16 vCPUs (AMD EPYC).", "CCSD(T) in a triple-zeta basis, and MP2 in that and a quadruple-zeta one, in PySCF, 2 runs (4 atoms): 117 to 289 s each on 8 vCPUs (AMD EPYC)."]}